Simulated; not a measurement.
{"formula": "SrCuSn", "space_group": "P-6m2", "property": "Bader charges", "method": {"name": "r²SCAN, with Bader's analysis of the density", "program": "our DFT code", "known_error": "In our tests on over 100 crystals, our DFT code's and VASP's mean charges of an element differed by 0.01 e in the median, and by about 0.3 e at most, in perchlorates, where our DFT code's match a calculation with all the electrons."}, "notes": ["A Bader charge is not an oxidation state: in a salt it's usually smaller, and in an alloy it also counts how the atoms share the space.", "Our own script averages the atoms' charges, and gives any maximum of the density on a bond between two like atoms of a non-metal or metalloid to those atoms.", "Electrons between the atoms, as in an electride, count as an atom's unless the density has a maximum there.", "The values leave out spin–orbit coupling."], "values": {"mean_charges_e": {"Sr": 1.39, "Cu": -0.52, "Sn": -0.87}, "mean_basin_volumes_Å3": {"Sr": 20.1, "Cu": 23.4, "Sn": 35.5}}, "structure": {"cell": {"a": 4.581, "c": 4.344}, "sites": [["Sr", "1a", 0, 0, 0], ["Cu", "1d", "1/3", "2/3", 0.5], ["Sn", "1f", "2/3", "1/3", 0.5]], "relaxed_in": "r²SCAN", "starting_structure": "a guess, made by putting other elements into a known structure and scaling its cell"}, "ground_state": {"method": "r²SCAN", "program": "our DFT code", "energy_above_hull_meV_per_atom": 83, "magnetic_order": "none"}, "run_times": {"this_property": ["Our DFT code, r²SCAN single point with Bader charges (3 atoms, 3,600 k-points): 19 s on 4 vCPUs (AMD EPYC)."]}}